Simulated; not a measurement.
{"title": "Ordered monolayers of R–SiMe₂(NMe₂) (R = butyl) on α-quartz SiO₂(10-10) with 7.6 vicinal silanols per nm²", "method": "Plane-wave PAW DFT in VASP 6.6.1, at 0 K with no vibrations. rev-vdW-DF2 relaxed the structures, and r²SCAN+rVV10, optB88-vdW and BEEF-vdW are single points on those. The three vdW-DFs use VASP's recommended PAW datasets at 500 eV, and r²SCAN+rVV10 harder ones at 600 eV. The single points have real-space projectors, a dipole correction and on a metal a finer mesh of k-points than the relaxations. Smearing is Gaussian, of 0.15 eV on a metal and otherwise 0.03, and energies are extrapolated to none. At each density, rigid molecules with extended chains were packed from random starts, the learned potential PET-MAD-S with D3 relaxed and varied the best of those, and DFT relaxed the lowest few. The free molecule is the lowest of up to four conformers, with its chain extended.", "known_errors": "This kind of calculation missed our marks against measured monolayers, each of which was compared at its measured density, or else at the one with the lowest energy per molecule. For 33 layers the change of work function was off by 0.5 to 0.6 eV (69 to 87%, by the functional), mostly too negative, which is about as poor as guessing one value. Only 8 of those were measured from a clean face, and there rev-vdW-DF2 was off by 0.4 eV (56%). The tilts of 22 were off by 23° (109%), mostly too large. The thicknesses of 13 were off by 18%, and the densities of 18 by 19%, both mostly too small. The energies are unchecked. A second, harder search of 55 random layers found a packing over 0.1 eV lower for 3 of them, by up to 0.3 eV (16%). It moved their changes of work function, which depend strongly on the packing, by about 0.14 eV (12%) on average, and by up to 1.6 eV. Finer k-points moved 16 layers' energies by at most 0.02 eV (0.3% on average). The layer is a perfect crystal with at most three molecules in its cell, on a flat face. So small a cell can space the heads unevenly, which overstates a layer's crowding. A real layer has disordered chains, domains and pinholes, and may rebuild the face, as thiolates do on Cu, Ag and Au by binding adatoms. The search started from the stated form of the head, with acidic protons free to move, so another form may be lower. No barrier to forming the layer, or to its falling apart, was calculated. The energies leave out the entropy that a gas loses on binding, and any solvent, so they don't by themselves say which density forms. ", "face": {"name": "α-quartz SiO₂(10-10) with 7.6 vicinal silanols per nm²", "made": "The slab was cut from the bulk crystal, with six planes of Si. Its lowest layers are held at the bulk's places, and their cut bonds are capped with OH. Its top was annealed with the learned potential PET-MAD-S 1.6, and r²SCAN+rVV10 then chose among several forms. It keeps the lattice constants of r²SCAN+rVV10, and was relaxed again in each layer's own cell."}, "molecule": {"formula": "C₈H₂₁NSi", "smiles": "CN(C)[Si](C)(C)CCCC", "R": "butyl"}, "equation": "O–H* + R–SiMe₂(NMe₂) → O–SiMe₂R* + HNMe₂", "notation": "* marks what is on the face, and a negative energy is downhill from the clean face and the gas. A tilt is from the face's normal, and the thickness runs from the clean face's highest atom to each molecule's highest, both other than H, and is averaged over the cell's molecules. The change of work function is that of the vacuum level over the face, against that under the slab. It leaves out band bending.", "layers": [{"molecules_per_nm²": 2.55, "area_per_molecule_Å²": 39.3, "molecules_in_the_cell": 2, "k_points": "2×3", "energy_of_the_equation_per_molecule_eV": {"rev-vdW-DF2": -0.9, "r²SCAN+rVV10": -1.0, "optB88-vdW": -1.16, "BEEF-vdW": -0.89}, "energy_per_area_in_rev-vdW-DF2_eV_per_nm²": -2.3, "change_of_work_function_eV": {"rev-vdW-DF2": -1.11, "r²SCAN+rVV10": -1.1, "optB88-vdW": -1.11, "BEEF-vdW": -1.09}, "tilt_of_each_tail_degrees": [14, 26], "thickness_Å": 6.0, "gauche_bonds_within_the_cell's_tails": 0, "each_molecule's_bonds_to_the_face_Å": ["Si–O 1.73", "Si–O 1.69"], "packings_relaxed_with_the_potential": 80, "DFT's_other_packings_above_it_eV_per_molecule": [0.02, 0.05]}], "structure_of_one_layer": {"molecules_per_nm²": 2.55, "cell_Å": [[-5.923, 9.413, 0.0], [-6.86, -2.353, 0.0], [0.0, 0.0, 36.0]], "atoms_Å": ["Si -5.68 5.18 2.17 held", "O -4.28 5.78 2.73 held", "O -6.79 5.11 3.33 held", "O -6.19 8.20 3.90 held", "Si -10.38 3.68 4.12 held", "Si -7.38 4.08 4.43 held", "O -10.62 5.20 4.66", "O -4.08 5.00 5.24", "O -7.60 4.85 5.84", "Si -3.57 4.01 6.43", "O -6.45 6.86 7.08", "O -4.72 3.95 7.60", "O -10.94 4.53 8.21", "Si -5.67 7.15 8.48", "Si -5.21 2.86 8.71", "O -5.84 8.71 8.91", "O -6.25 6.15 1.00 held", "H -7.20 6.33 1.06 held", "O -5.23 3.72 1.61 held", "H -5.88 3.17 1.15 held", "O -6.22 6.26 9.73", "H -5.93 5.33 9.85", "O -5.25 3.62 10.17", "Si -8.28 0.48 2.17 held", "O -6.88 1.07 2.73 held", "O -2.52 2.76 3.33 held", "O -8.79 3.49 3.90 held", "Si -6.12 1.33 4.12 held", "Si -3.12 1.72 4.43 held", "O -6.36 2.84 4.67", "O -6.68 0.28 5.23", "O -3.32 2.51 5.84", "Si -6.15 -0.71 6.41", "O -9.03 2.23 7.03", "O -7.27 -0.76 7.58", "O -6.67 2.25 8.30", "Si -8.26 2.53 8.43", "Si -0.97 0.52 8.69", "O -8.45 4.08 8.91", "O -8.85 1.44 1.00 held", "H -2.94 3.98 1.06 held", "O -0.97 1.36 1.61 held", "H -1.61 0.82 1.15 held", "O -8.83 1.54 9.63", "H -2.89 4.01 9.92", "O -1.17 1.28 10.12", "H -8.25 -0.11 10.04", "Si -9.94 7.54 2.17 held", "O -8.54 8.13 2.73 held", "O -11.05 7.46 3.33 held", "O -4.53 1.14 3.90 held", "Si -7.78 8.39 4.12 held", "Si -11.64 6.43 4.43 held", "O -2.10 0.49 4.66", "O -8.33 7.34 5.24", "O -11.85 7.20 5.84", "Si -7.85 6.35 6.43", "O -4.72 -0.15 6.96", "O -9.03 6.29 7.54", "O -2.35 -0.14 8.12", "Si -3.94 0.11 8.37", "Si -9.56 5.26 8.68", "O -4.13 1.67 8.81", "O -4.59 -0.91 1.00 held", "H -5.53 -0.73 1.06 held", "O -9.49 6.07 1.61 held", "H -10.14 5.53 1.15 held", "O -4.56 -0.74 9.60", "H -4.34 -1.70 9.69", "O -9.78 6.11 10.05", "Si -5.28 2.97 11.76", "C -6.32 1.43 11.81", "C -6.04 4.33 12.81", "C -3.50 2.55 12.19", "C -3.28 1.64 13.42", "C -3.69 2.26 14.76", "C -3.34 1.37 15.94", "H -7.38 1.63 11.57", "H -5.95 0.65 11.13", "H -6.29 1.01 12.84", "H -6.98 4.68 12.35", "H -5.37 5.19 12.92", "H -6.27 3.94 13.81", "H -3.10 2.03 11.31", "H -2.91 3.48 12.31", "H -2.21 1.37 13.46", "H -3.82 0.69 13.27", "H -3.20 3.25 14.87", "H -4.78 2.46 14.76", "H -2.25 1.19 16.00", "H -3.83 0.38 15.85", "H -3.65 1.81 16.90", "Si -9.97 5.95 11.72", "C -9.82 4.11 12.07", "C -11.67 6.58 12.18", "C -8.62 6.98 12.50", "C -8.51 6.83 14.03", "C -7.31 7.56 14.63", "C -7.20 7.40 16.14", "H -10.62 3.58 11.54", "H -8.85 3.70 11.73", "H -9.92 3.88 13.15", "H -12.46 5.93 11.78", "H -11.84 7.59 11.78", "H -11.78 6.62 13.27", "H -7.66 6.73 12.02", "H -8.81 8.04 12.24", "H -8.44 5.76 14.30", "H -9.44 7.20 14.51", "H -6.39 7.17 14.15", "H -7.36 8.63 14.36", "H -7.12 6.34 16.43", "H -8.09 7.81 16.65", "H -6.32 7.92 16.54"]}, "run_times": ["rev-vdW-DF2 relaxation of a molecule in VASP, with the learned potential PET-MAD-S choosing the steps, 4 runs (31 atoms): 263 to 441 s each on 32 vCPUs (AMD EPYC, Intel Xeon).", "single points of a molecule in VASP, in rev-vdW-DF2, optB88-vdW, BEEF-vdW (31 atoms): 317 s on 32 vCPUs (AMD EPYC).", "single points of a molecule in VASP, in r²SCAN+rVV10 (31 atoms): 409 s on 32 vCPUs (AMD EPYC).", "rev-vdW-DF2 relaxation of a molecule in VASP, with the learned potential PET-MAD-S choosing the steps (10 atoms): 458 s on 8 vCPUs (AMD EPYC).", "single points of a molecule in VASP, in rev-vdW-DF2, optB88-vdW, BEEF-vdW (10 atoms): 708 s on 8 vCPUs (AMD EPYC).", "single points of a molecule in VASP, in r²SCAN+rVV10 (10 atoms): 599 s on 8 vCPUs (AMD EPYC).", "search over packings with the learned potential PET-MAD-S and D3 (114 atoms): 720 s on 32 vCPUs (AMD EPYC).", "rev-vdW-DF2 relaxation in VASP, with the learned potential PET-MAD-S choosing the steps, 5 runs (72 to 114 atoms): 310 to 1,038 s each on 32 vCPUs (AMD EPYC, Intel Xeon).", "single points in VASP, in rev-vdW-DF2, optB88-vdW, BEEF-vdW, 2 runs (72 to 114 atoms): 418 to 446 s each on 32 vCPUs (AMD EPYC, Intel Xeon).", "single points in VASP, in r²SCAN+rVV10, 2 runs (72 to 114 atoms): 463 to 617 s each on 32 vCPUs (AMD EPYC, Intel Xeon).", "single points in VASP, in rev-vdW-DF2, with spin (114 atoms): 729 s on 32 vCPUs (AMD EPYC)."]}